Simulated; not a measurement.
{"material": "P6₃/mmc MoS₂(0001) on F-43m CdTe(111)B", "family": "junctions of semiconductors and insulators", "design": {"substrate": "CdTe", "film": "MoS2", "fit": 1}, "method": "One abrupt interface between two stoichiometric slabs in vacuum, at 0 K, with the film strained to the substrate. Indices are on the axes of each space group's standard setting. Each crystal was relaxed beforehand in r²SCAN+rVV10 in VASP. The learned potential PET-MAD ranked its faces and endings, and with D3 chose the arrangement, and but for magnetic metals and some other magnets set the film's thinning and inner displacements and each slab's far face, which DFT holds as they are. r²SCAN+rVV10 in our DFT code (PAW, 480 eV, dipole correction) relaxed up to 6 Å on each side of the interface, and the same atoms of each slab alone, for up to three pairs of endings. The values are those of the pair with the highest work of separation less the cost of its two cuts, which is the potential's less what the bare slabs gain in DFT. Band edges are those of the unstrained bulk crystals in HSE06, plus any spin–orbit shift from r²SCAN in VASP, lined up by the atoms' potentials in each slab's middle, and followed to the interface along any field there.", "check_against_measurements": {"summary": "The valence offsets were compared with published measurements on 103 pairs, whatever face was measured, and the conduction offsets on 40, many of them derived from measured gaps. They were 0.91 and 0.93 eV off (root mean square). Half of the valence offsets were within 0.38 eV, but 19 missed by over 1 eV, and the worst by 3.9 eV. Sorted afterwards, those with a face that is said to be made neutral by a partly filled plane, or with a warning of a field, did no better than predicting no change, and those with a gap of over 6 eV were about 1.2 eV off. The work and the dipole are unchecked. About a fifth of the library was added after this comparison: most of its magnets, ordered alloys and semimetals, every crystal of over 24 atoms, and those with Pr, Nd or a noble gas.", "properties": {"valence offset": {"bar": "missed, with a mean error in a change of 0.92 eV, against a bar of 0.35 and 1.76 for predicting no change", "least_change_taken_as_resolved": "0.95 eV"}, "conduction offset": {"bar": "missed, with a mean error in a change of 0.70 eV, against a bar of 0.35 and 1.42 for predicting no change", "least_change_taken_as_resolved": "0.95 eV"}}}, "known_limit": "Our DFT code often warns that a k-mesh, which is shifted off Γ, lacks the crystal's symmetry. For 107 bulk crystals with that warning, the HSE06 gaps were within 0.1 eV of VASP's. Its effect on the slabs is untested.", "warnings": ["Nothing tests how far the two crystals would react in time, or whether this interface could be grown. Other faces, endings or oxygen contents can give very different values."], "caution": "Some of these results are doubtful; see the notes after them.", "substrate": {"formula": "CdTe", "space_group": "F-43m", "lattice_lengths_A": [6.527, 6.527, 6.527], "face": "(111)B", "cells_in_the_ending": 4, "outer_planes_before_relaxing": "Cd, Te₄ at 2.8 Å", "on_the_relaxed_bare_face": "each element's outermost atom lies at a depth of 0.0 Å for Cd and 0.8 Å for Te", "hse06_gap_eV": 1.29, "r2scan_rvv10_gap_without_spin_orbit_coupling_eV": 1.17, "spin_orbit_coupling_included": true, "bare_ionisation_energy_eV": 5.23, "bare_electron_affinity_eV": 3.94}, "film": {"formula": "MoS2", "space_group": "P6_3/mmc", "lattice_lengths_A": [3.175, 3.175, 12.402], "face": "(0001)", "cells_in_the_ending": 1, "outer_planes_before_relaxing": "S, Mo at 1.6 Å", "on_the_relaxed_bare_face": "each element's outermost atom lies at a depth of 0.0 Å for S and 1.6 Å for Mo", "note": "The lattice lengths are the unstrained crystal's, and the bare levels the strained film's.", "hse06_gap_eV": 1.45, "r2scan_rvv10_gap_without_spin_orbit_coupling_eV": 1.01, "spin_orbit_coupling_included": true, "bare_ionisation_energy_eV": 5.57, "bare_electron_affinity_eV": 4.13}, "fit": "9 cells of MoS₂(0001) on 4 of CdTe(111)B, with [2-1-10] along [10-1], in 73.8 Å² and 156 atoms; the film is strained by −3.1% and −3.1% in the plane and +2.0% along its normal", "values": {"valence_offset_eV": -0.58, "conduction_offset_eV": -0.42, "work_of_separation_J_per_m2": 0.34, "shortest_distance_across_A": 2.98, "interface_dipole_eV": -0.23, "alignment": "staggered (type II), with the lower conduction edge in MoS₂ and the higher valence edge in CdTe"}, "standard_errors": {}, "definitions": {"valence_offset_eV": "The film's valence edge less the substrate's.", "conduction_offset_eV": "The film's conduction edge less the substrate's.", "work_of_separation_J_per_m2": "The energy to part the interface into two relaxed slabs, with the film still strained.", "shortest_distance_across_A": "The shortest distance between an atom of the substrate and one of the film.", "interface_dipole_eV": "How far joining raises the film's levels against the substrate's, from where a common vacuum level puts them."}, "search": ["the learned potential PET-MAD, with D3's dispersion, relaxed 32 placings of 2 pairs of endings, and has a work of separation of 0.39 J/m² for this one", "CdTe(111)B is made neutral by a partly filled outer plane, and ends, before relaxing and in 4 cells of its face, in Cd, Te₄ at 2.8 Å", "MoS₂ ends, before relaxing and in one cell of its face, in S, Mo at 1.6 Å"], "other_endings": ["in the same DFT with CdTe ending in Te₃, Cd₄ at 0.9 Å, which ranks 0.26 J/m² behind: valence offset +0.50 eV, conduction offset +0.65 eV, dipole +0.12 eV and work of separation 0.21 J/m², with a bare ionisation energy of 5.96 eV for CdTe and S–Te nearest across (its joined cell's furthest atom, of Cd, moved 0.65 Å)"], "bonding": "shortest distance across 2.98 Å (S–Cd, the film's atom first); contacts within 1.17 times their covalent radii and 0.7 Å of both atoms' shortest: none", "structure": {"cell_A": [[9.23, 0.0, 0.0], [4.615, 7.994, 0.0], [0.0, 0.0, 57.6]], "symbols": "Cd Cd Cd Te Te Te Te Cd Cd Cd Cd Te Te Te Te Cd Cd Cd Cd Te Te Te Te Cd Cd Cd Cd Te Te Te Te Cd Cd Cd Cd Te Te Te Te Cd Cd Cd Cd Te Te Te Te Cd S Mo S S Mo S S Mo S S Mo S S Mo S S Mo S S Mo S S Mo S S Mo S S Mo S S Mo S S Mo S S Mo S S Mo S S Mo S S Mo S S Mo S S Mo S S Mo S S Mo S S Mo S S Mo S S Mo S S Mo S S Mo S S Mo S S Mo S S Mo S S Mo S S Mo S S Mo S S Mo S S Mo S S Mo S S Mo S S Mo S", "substrate_atoms": 48, "positions_from_the_learned_potential_A": [[13.67, 7.9, 6.59], [11.54, 4.22, 6.59], [9.43, 7.89, 6.59], [2.32, 1.34, 6.64], [4.87, 5.19, 6.61], [6.93, 1.64, 6.61], [8.97, 5.19, 6.6], [2.31, 1.33, 9.48], [4.63, 5.32, 9.43], [6.92, 1.35, 9.43], [9.22, 5.32, 9.43], [4.62, 2.66, 10.4], [6.92, 6.66, 10.4], [9.23, 2.66, 10.4], [11.54, 6.66, 10.4], [4.62, 2.66, 13.23], [6.92, 6.66, 13.23], [9.23, 2.66, 13.23], [11.54, 6.66, 13.23], [6.92, 4.0, 14.17], [4.62, -0.0, 14.17], [2.31, 4.0, 14.17], [0.0, 0.0, 14.17], [6.92, 4.0, 17.0], [4.62, -0.0, 17.0], [2.31, 4.0, 17.0], [0.0, 0.0, 17.0], [9.23, 5.33, 17.94], [6.92, 1.33, 17.94], [4.62, 5.33, 17.94], [2.31, 1.33, 17.94], [9.23, 5.33, 20.77], [6.92, 1.33, 20.77], [4.62, 5.33, 20.77], [2.31, 1.33, 20.77], [11.54, 6.66, 21.64], [9.23, 2.67, 21.64], [6.92, 6.66, 21.81], [4.61, 2.67, 21.64], [11.53, 6.51, 24.45], [9.36, 2.76, 24.45], [6.92, 6.68, 24.71], [4.46, 2.75, 24.46], [9.13, 0.06, 25.45], [11.53, 4.01, 25.66], [4.7, 0.06, 25.47], [6.91, 3.9, 25.45], [6.92, 1.36, 26.77], [13.05, 6.72, 51.01], [5.35, 7.61, 49.43], [13.05, 6.72, 47.84], [5.36, 7.61, 44.8], [13.06, 6.72, 43.22], [5.36, 7.61, 41.63], [13.06, 6.72, 38.48], [5.36, 7.61, 36.89], [13.06, 6.72, 35.31], [5.36, 7.61, 32.29], [13.07, 6.72, 30.69], [5.39, 7.6, 29.11], [6.89, 6.72, 51.01], [8.43, 7.61, 49.43], [6.89, 6.72, 47.84], [8.44, 7.61, 44.8], [6.9, 6.72, 43.22], [8.44, 7.61, 41.63], [6.9, 6.72, 38.48], [8.44, 7.61, 36.89], [6.9, 6.72, 35.31], [8.45, 7.61, 32.29], [6.91, 6.72, 30.71], [8.43, 7.6, 29.12], [9.97, 6.72, 51.01], [11.51, 7.61, 49.43], [9.97, 6.72, 47.84], [11.52, 7.61, 44.8], [9.98, 6.72, 43.22], [11.52, 7.61, 41.63], [9.98, 6.72, 38.48], [11.52, 7.61, 36.89], [9.98, 6.72, 35.31], [11.52, 7.61, 32.28], [9.98, 6.72, 30.69], [11.52, 7.6, 29.11], [11.51, 4.06, 51.01], [3.82, 4.95, 49.43], [11.51, 4.06, 47.84], [3.83, 4.95, 44.8], [11.52, 4.06, 43.22], [3.83, 4.95, 41.63], [11.52, 4.06, 38.48], [3.83, 4.95, 36.89], [11.52, 4.06, 35.31], [3.83, 4.94, 32.27], [11.52, 4.05, 30.68], [3.84, 4.95, 29.1], [5.36, 4.06, 51.01], [6.89, 4.95, 49.43], [5.35, 4.06, 47.84], [6.9, 4.95, 44.8], [5.36, 4.06, 43.22], [6.9, 4.95, 41.63], [5.36, 4.06, 38.48], [6.9, 4.95, 36.89], [5.36, 4.06, 35.31], [6.91, 4.94, 32.29], [5.37, 4.06, 30.69], [6.91, 4.96, 29.11], [8.43, 4.06, 51.01], [9.97, 4.95, 49.43], [8.43, 4.06, 47.84], [9.98, 4.95, 44.8], [8.44, 4.06, 43.22], [9.98, 4.95, 41.63], [8.44, 4.06, 38.48], [9.98, 4.95, 36.89], [8.44, 4.06, 35.31], [9.99, 4.94, 32.27], [8.44, 4.06, 30.69], [9.98, 4.95, 29.1], [9.97, 1.39, 51.01], [2.28, 2.28, 49.43], [9.97, 1.39, 47.84], [2.29, 2.28, 44.8], [9.98, 1.39, 43.22], [2.29, 2.28, 41.63], [9.98, 1.39, 38.48], [2.29, 2.28, 36.89], [9.98, 1.39, 35.31], [2.29, 2.28, 32.27], [9.99, 1.38, 30.69], [2.29, 2.27, 29.1], [3.82, 1.39, 51.01], [5.35, 2.28, 49.43], [3.82, 1.39, 47.84], [5.36, 2.28, 44.8], [3.83, 1.39, 43.22], [5.36, 2.28, 41.63], [3.83, 1.39, 38.48], [5.36, 2.28, 36.89], [3.83, 1.39, 35.31], [5.37, 2.28, 32.28], [3.83, 1.38, 30.69], [5.37, 2.28, 29.1], [6.89, 1.39, 51.01], [8.43, 2.28, 49.43], [6.89, 1.39, 47.84], [8.44, 2.28, 44.8], [6.9, 1.39, 43.22], [8.44, 2.28, 41.63], [6.9, 1.39, 38.48], [8.44, 2.28, 36.89], [6.9, 1.39, 35.31], [8.45, 2.28, 32.28], [6.91, 1.39, 30.7], [8.45, 2.28, 29.11]], "relaxed_positions_A": [[13.67, 7.9, 6.59], [11.54, 4.22, 6.59], [9.43, 7.89, 6.59], [2.32, 1.34, 6.64], [4.87, 5.19, 6.61], [6.93, 1.64, 6.61], [8.97, 5.19, 6.6], [2.31, 1.33, 9.48], [4.63, 5.32, 9.43], [6.92, 1.35, 9.43], [9.22, 5.32, 9.43], [4.62, 2.66, 10.4], [6.92, 6.66, 10.4], [9.23, 2.66, 10.4], [11.54, 6.66, 10.4], [4.62, 2.66, 13.23], [6.92, 6.66, 13.23], [9.23, 2.66, 13.23], [11.54, 6.66, 13.23], [6.92, 4.0, 14.17], [4.62, 0.0, 14.17], [2.31, 4.0, 14.17], [0.0, 0.0, 14.17], [6.92, 4.0, 17.0], [4.62, 0.0, 17.0], [2.31, 4.0, 17.0], [0.0, 0.0, 17.0], [9.23, 5.33, 17.94], [6.92, 1.33, 17.94], [4.62, 5.33, 17.94], [2.31, 1.33, 17.94], [9.23, 5.33, 20.77], [6.92, 1.33, 20.77], [4.62, 5.33, 20.77], [2.31, 1.33, 20.77], [11.54, 6.66, 21.65], [9.23, 2.67, 21.65], [6.92, 6.66, 21.84], [4.61, 2.67, 21.65], [11.54, 6.49, 24.44], [9.37, 2.76, 24.44], [6.94, 6.68, 24.7], [4.46, 2.77, 24.44], [9.14, 0.06, 25.45], [11.53, 4.01, 25.7], [4.71, 0.07, 25.47], [6.91, 3.91, 25.46], [6.94, 1.36, 26.7], [13.05, 6.72, 51.14], [5.36, 7.61, 49.55], [13.05, 6.72, 47.97], [5.37, 7.61, 44.93], [13.06, 6.72, 43.35], [5.37, 7.61, 41.76], [13.06, 6.72, 38.61], [5.37, 7.61, 37.02], [13.06, 6.72, 35.43], [5.36, 7.61, 32.3], [13.07, 6.72, 30.7], [5.38, 7.6, 29.12], [6.9, 6.72, 51.14], [8.44, 7.61, 49.55], [6.9, 6.72, 47.97], [8.45, 7.61, 44.93], [6.91, 6.72, 43.35], [8.45, 7.61, 41.76], [6.91, 6.72, 38.61], [8.45, 7.61, 37.02], [6.91, 6.72, 35.43], [8.45, 7.61, 32.3], [6.91, 6.72, 30.72], [8.43, 7.6, 29.12], [9.98, 6.72, 51.14], [11.51, 7.61, 49.55], [9.97, 6.72, 47.97], [11.52, 7.61, 44.93], [9.98, 6.72, 43.35], [11.52, 7.61, 41.76], [9.98, 6.72, 38.61], [11.52, 7.61, 37.02], [9.98, 6.72, 35.43], [11.52, 7.61, 32.28], [9.98, 6.72, 30.69], [11.52, 7.6, 29.11], [11.51, 4.06, 51.14], [3.82, 4.94, 49.55], [11.51, 4.06, 47.97], [3.83, 4.94, 44.93], [11.52, 4.05, 43.35], [3.83, 4.94, 41.76], [11.52, 4.05, 38.61], [3.83, 4.94, 37.02], [11.52, 4.05, 35.43], [3.83, 4.94, 32.28], [11.52, 4.05, 30.68], [3.84, 4.95, 29.09], [5.36, 4.06, 51.14], [6.9, 4.94, 49.55], [5.36, 4.06, 47.97], [6.91, 4.94, 44.93], [5.37, 4.05, 43.35], [6.91, 4.94, 41.76], [5.37, 4.05, 38.61], [6.91, 4.94, 37.02], [5.37, 4.05, 35.43], [6.91, 4.94, 32.3], [5.37, 4.06, 30.69], [6.91, 4.96, 29.11], [8.44, 4.06, 51.14], [9.97, 4.94, 49.55], [8.44, 4.06, 47.97], [9.98, 4.94, 44.93], [8.45, 4.05, 43.35], [9.98, 4.94, 41.76], [8.45, 4.05, 38.61], [9.98, 4.94, 37.02], [8.45, 4.05, 35.43], [9.99, 4.94, 32.28], [8.45, 4.06, 30.69], [9.98, 4.95, 29.09], [9.98, 1.39, 51.14], [2.28, 2.28, 49.55], [9.97, 1.39, 47.97], [2.29, 2.28, 44.93], [9.98, 1.39, 43.35], [2.29, 2.28, 41.76], [9.98, 1.39, 38.61], [2.29, 2.28, 37.02], [9.98, 1.39, 35.43], [2.29, 2.28, 32.28], [9.99, 1.39, 30.7], [2.29, 2.27, 29.09], [3.82, 1.39, 51.14], [5.36, 2.28, 49.55], [3.82, 1.39, 47.97], [5.37, 2.28, 44.93], [3.83, 1.39, 43.35], [5.37, 2.28, 41.76], [3.83, 1.39, 38.61], [5.37, 2.28, 37.02], [3.83, 1.39, 35.43], [5.37, 2.28, 32.28], [3.83, 1.39, 30.7], [5.36, 2.28, 29.11], [6.9, 1.39, 51.14], [8.44, 2.28, 49.55], [6.9, 1.39, 47.97], [8.45, 2.28, 44.93], [6.91, 1.39, 43.35], [8.45, 2.28, 41.76], [6.91, 1.39, 38.61], [8.45, 2.28, 37.02], [6.91, 1.39, 35.43], [8.45, 2.28, 32.28], [6.91, 1.39, 30.7], [8.45, 2.28, 29.11]], "largest_force_eV_per_A": 0.066}, "notes_on_the_results": {"warnings": ["CdTe's bare levels, and so the dipole, are those of its partly filled plane, and may be far from a real surface's. So may the line-up, where the crystals hardly bond.", "The joined cell has rearranged, moving an atom of Cd in CdTe by 3.1 Å, and another search could end elsewhere.", "Alone, the slab of CdTe has rearranged, moving an atom of Cd by 3.2 Å, much as in the joined cell. Its bare levels are that slab's, and the work is measured against it."]}, "run_times": ["structure search with the learned potential PET-MAD and D3 (156 atoms): 318 s on 16 vCPUs (AMD EPYC).", "r²SCAN+rVV10 potentials and edges of a bulk crystal in our DFT code, 2 runs (2 to 6 atoms): 4 to 5 s each on 16 vCPUs (AMD EPYC, Intel Xeon).", "HSE06 band edges of a bulk crystal in our DFT code, 2 runs (2 to 6 atoms): 6 to 9 s each on 16 vCPUs (AMD EPYC).", "r²SCAN+rVV10 relaxation of a slab in our DFT code, 5 runs (48 to 156 atoms): 47 to 267 s each on 16 vCPUs (AMD EPYC, Intel Xeon).", "r²SCAN+rVV10 single point of a slab in our DFT code, 2 runs (156 atoms): 215 to 313 s each on 60 vCPUs (Intel Xeon).", "r²SCAN+rVV10 single point of a slab in our DFT code, 3 runs (48 to 108 atoms): 73 to 137 s each on 16 vCPUs (AMD EPYC)."]}